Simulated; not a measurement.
{"formula": "BaYGa", "space_group": "P4/nmm", "property": "Bader charges", "method": {"name": "r²SCAN, with Bader's analysis of the density", "program": "our DFT code", "known_error": "In our tests on over 100 crystals, our DFT code's and VASP's mean charges of an element differed by 0.01 e in the median, and by about 0.3 e at most, in perchlorates, where our DFT code's match a calculation with all the electrons."}, "notes": ["A Bader charge is not an oxidation state: in a salt it's usually smaller, and in an alloy it also counts how the atoms share the space.", "Our own script averages the atoms' charges, and gives any maximum of the density on a bond between two like atoms of a non-metal or metalloid to those atoms.", "Electrons between the atoms, as in an electride, count as an atom's unless the density has a maximum there."], "values": {"mean_charges_e": {"Ba": 1.05, "Y": 1.42, "Ga": -2.47}, "mean_basin_volumes_Å3": {"Ba": 34.7, "Y": 20.5, "Ga": 49.0}}, "structure": {"origin_choice": 2, "cell": {"a": 5.209, "c": 7.674}, "sites": [["Ba", "2c", 0.25, 0.25, 0.3756], ["Y", "2a", 0.75, 0.25, 0], ["Ga", "2c", 0.25, 0.25, 0.8076]], "relaxed_in": "r²SCAN", "starting_structure": "a guess, made by putting other elements into a known structure and scaling its cell"}, "ground_state": {"method": "r²SCAN", "program": "our DFT code", "energy_above_hull_meV_per_atom": 51, "magnetic_order": "none"}, "run_times": {"this_property": ["Our DFT code, r²SCAN single point with Bader charges (6 atoms, 490 k-points): 15 s on 4 vCPUs (AMD EPYC)."]}}